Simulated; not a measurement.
{"material": "amorphous Si₆₂Al₃₁Y₇ oxide", "family": "silicate, aluminate and oxynitride glasses", "design": {"Al": 31, "Mg": 0, "Sr": 0, "La": 0, "Y": 7, "Sc": 0, "Ta": 0, "Ti": 0, "nitrogen": 0}, "nominal_atomic_percent": {"Si": 22.06, "Al": 11.03, "Y": 2.49, "O": 64.41}, "method": "One small cell of this glass, which a learned potential quenched from the melt. r²SCAN in the DFT code relaxed the atoms without spin, in a cell whose volume the potential had set, and HSE06 was run on the result. A gap lies between a cell's highest filled and lowest empty levels at Γ, so tail and defect states count. The formation energy is from the elements' crystals and O₂ and N₂ molecules, with no correction. The quench is many orders of magnitude faster than any real melt's, and the glass has no hydrogen or pores, so a deposited film may be denser or lighter. This composition may crystallise or unmix when it is really melted.", "check_against_measurements": "None of these values has been checked against measurements.", "atoms_in_the_cell": {"Al": 10, "O": 52, "Si": 17, "Y": 2}, "shows_crystalline_order": false, "formation_energy_ev_per_atom": -3.025, "r2scan_gap_ev": 4.74, "hse06_gap_ev": 5.797, "relaxation": {"converged": true, "steps": 5, "energy_change_ev": -0.083, "largest_force_left_ev_per_angstrom": 0.056}, "structure_from_the_learned_potential": {"cubic_cell_side_angstrom": 10.443, "positions_angstrom": {"Al": [[8.087, 9.966, 7.83], [7.398, 0.287, 4.86], [5.659, 1.794, 9.029], [0.569, 3.196, 8.962], [4.157, 2.647, 1.247], [2.47, 5.757, 3.094], [0.746, 6.092, 0.287], [2.879, 0.871, 9.432], [3.004, 2.404, 7.053], [6.476, 9.121, 0.576]], "O": [[9.749, 6.038, 1.235], [5.887, 1.138, 5.374], [0.06, 8.944, 0.914], [0.594, 5.103, 9.069], [7.177, 2.872, 1.569], [7.221, 5.372, 0.881], [10.321, 5.018, 4.998], [2.045, 7.36, 0.312], [2.848, 4.041, 6.576], [9.819, 2.692, 7.774], [6.392, 0.164, 8.309], [3.836, 10.433, 8.29], [0.655, 6.74, 6.81], [3.835, 6.414, 8.669], [2.638, 9.171, 2.085], [6.674, 0.383, 0.812], [10.186, 7.382, 9.362], [7.594, 0.979, 3.297], [4.27, 1.727, 10.178], [8.798, 5.848, 7.703], [7.852, 7.041, 2.894], [0.508, 3.036, 0.26], [4.292, 9.177, 4.016], [8.454, 0.651, 6.423], [7.988, 8.328, 0.287], [9.687, 7.629, 4.75], [7.46, 6.561, 5.493], [5.282, 8.413, 1.647], [2.044, 2.198, 8.554], [5.099, 1.71, 2.436], [2.001, 10.134, 10.237], [2.566, 2.503, 1.868], [5.387, 8.646, 9.675], [2.791, 1.373, 5.718], [5.218, 3.718, 5.346], [7.838, 8.313, 7.437], [4.927, 8.368, 7.128], [4.914, 4.223, 0.849], [7.307, 2.883, 6.82], [7.49, 9.058, 4.635], [4.838, 2.341, 7.515], [3.244, 4.516, 3.974], [1.715, 5.005, 1.553], [6.599, 3.167, 9.554], [9.241, 2.726, 5.072], [1.605, 6.769, 4.191], [0.324, 3.233, 2.987], [3.708, 6.799, 2.459], [9.28, 9.92, 9.083], [8.542, 4.575, 3.121], [6.231, 6.188, 7.762], [4.256, 6.122, 5.958]], "Si": [[6.706, 1.41, 2.058], [5.854, 2.546, 6.221], [10.285, 6.275, 8.13], [4.003, 8.403, 2.666], [9.696, 3.885, 4.024], [0.377, 6.556, 5.181], [8.089, 7.606, 4.404], [9.425, 8.7, 10.136], [4.726, 6.739, 7.381], [3.83, 4.631, 5.458], [8.825, 2.316, 6.585], [5.093, 9.462, 8.3], [1.224, 3.375, 1.647], [1.688, 8.922, 0.767], [6.536, 3.925, 0.529], [7.581, 6.771, 7.101], [8.382, 5.78, 2.009]], "Y": [[4.405, 6.616, 0.228], [3.866, 0.786, 4.118]]}}, "structure_relaxed_by_dft": {"cubic_cell_side_angstrom": 10.443, "positions_angstrom": {"Al": [[8.11, 9.967, 7.834], [7.393, 0.274, 4.859], [5.674, 1.786, 9.044], [0.56, 3.205, 8.96], [4.163, 2.636, 1.264], [2.46, 5.773, 3.094], [0.733, 6.111, 0.282], [2.886, 0.869, 9.43], [3.007, 2.412, 7.054], [6.474, 9.122, 0.575]], "O": [[9.752, 6.044, 1.255], [5.887, 1.125, 5.39], [0.069, 8.945, 0.918], [0.58, 5.114, 9.059], [7.181, 2.863, 1.595], [7.24, 5.349, 0.877], [10.336, 5.016, 4.992], [2.051, 7.37, 0.314], [2.838, 4.053, 6.593], [9.82, 2.702, 7.753], [6.408, 0.151, 8.326], [3.855, 0.006, 8.281], [0.66, 6.734, 6.799], [3.822, 6.422, 8.651], [2.666, 9.174, 2.092], [6.664, 0.387, 0.81], [10.201, 7.401, 9.355], [7.583, 0.952, 3.298], [4.279, 1.716, 10.187], [8.794, 5.863, 7.699], [7.835, 7.038, 2.895], [0.464, 3.058, 0.255], [4.318, 9.109, 4.042], [8.463, 0.654, 6.416], [7.994, 8.348, 0.265], [9.668, 7.618, 4.751], [7.44, 6.555, 5.495], [5.295, 8.392, 1.65], [2.045, 2.21, 8.562], [5.084, 1.681, 2.456], [2.013, 10.135, 10.246], [2.546, 2.504, 1.823], [5.376, 8.63, 9.668], [2.818, 1.349, 5.752], [5.183, 3.695, 5.34], [7.844, 8.32, 7.439], [4.93, 8.378, 7.113], [4.934, 4.205, 0.847], [7.311, 2.904, 6.796], [7.467, 9.044, 4.634], [4.852, 2.362, 7.534], [3.21, 4.524, 3.983], [1.717, 5.018, 1.539], [6.63, 3.148, 9.567], [9.243, 2.722, 5.054], [1.594, 6.788, 4.181], [0.334, 3.252, 2.982], [3.704, 6.788, 2.44], [9.304, 9.951, 9.086], [8.55, 4.577, 3.125], [6.213, 6.2, 7.767], [4.252, 6.128, 5.941]], "Si": [[6.692, 1.401, 2.071], [5.842, 2.543, 6.223], [10.283, 6.298, 8.119], [4.022, 8.376, 2.68], [9.707, 3.895, 4.021], [0.372, 6.562, 5.173], [8.074, 7.595, 4.411], [9.44, 8.727, 10.134], [4.715, 6.754, 7.361], [3.817, 4.635, 5.462], [8.82, 2.323, 6.566], [5.096, 9.458, 8.294], [1.212, 3.393, 1.633], [1.7, 8.932, 0.782], [6.555, 3.905, 0.542], [7.567, 6.77, 7.099], [8.38, 5.778, 2.021]], "Y": [[4.402, 6.643, 0.208], [3.849, 0.722, 4.149]]}}, "run_times": ["a learned potential's quench at 7 K/ps in LAMMPS, 4 melts to a run, 4 runs (399 atoms): 3,052 to 3,090 s each on 4 vCPUs (AMD EPYC).", "a learned potential's quench of 6 small cells in LAMMPS (79 atoms): 215 s on 4 vCPUs (Intel Xeon).", "r²SCAN relaxation, 6 runs (76 to 84 atoms): 20 to 61 s each on 16 vCPUs (AMD EPYC, Intel Xeon).", "r²SCAN single point, 6 runs (76 to 84 atoms): 7 to 12 s each on 16 vCPUs (AMD EPYC, Intel Xeon).", "HSE06 single point, 6 runs (76 to 84 atoms): 11 to 22 s each on 16 vCPUs (AMD EPYC, Intel Xeon)."]}